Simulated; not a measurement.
{"material": "amorphous Si₇₃Y₂₇ oxynitride with 12% N", "family": "silicate, aluminate and oxynitride glasses", "design": {"Al": 0, "Mg": 0, "Sr": 0, "La": 0, "Y": 27, "Sc": 0, "Ta": 0, "Ti": 0, "nitrogen": 12}, "nominal_atomic_percent": {"Si": 26.45, "Y": 9.79, "O": 56.11, "N": 7.65}, "method": "One small cell of this glass, which a learned potential quenched from the melt. r²SCAN in the DFT code relaxed the atoms without spin, in a cell whose volume the potential had set, and HSE06 was run on the result. A gap lies between a cell's highest filled and lowest empty levels at Γ, so tail and defect states count. The formation energy is from the elements' crystals and O₂ and N₂ molecules, with no correction. The quench is many orders of magnitude faster than any real melt's, and the glass has no hydrogen or pores, so a deposited film may be denser or lighter. This composition may crystallise, unmix or lose nitrogen when it is really melted.", "check_against_measurements": "None of these values has been checked against measurements.", "atoms_in_the_cell": {"N": 6, "O": 45, "Si": 21, "Y": 8}, "shows_crystalline_order": false, "formation_energy_ev_per_atom": -2.912, "r2scan_gap_ev": 4.109, "hse06_gap_ev": 5.043, "relaxation": {"converged": true, "steps": 9, "energy_change_ev": -0.17, "largest_force_left_ev_per_angstrom": 0.035}, "structure_from_the_learned_potential": {"cubic_cell_side_angstrom": 10.334, "positions_angstrom": {"N": [[0.694, 0.626, 3.835], [4.773, 6.883, 3.754], [6.721, 7.193, 1.963], [8.649, 3.671, 5.796], [8.69, 6.787, 5.579], [6.186, 1.752, 1.902]], "O": [[3.594, 7.49, 8.919], [4.347, 8.852, 1.867], [0.564, 3.627, 1.869], [2.885, 8.963, 4.361], [8.889, 8.95, 7.243], [0.733, 9.785, 1.512], [7.694, 1.426, 4.158], [9.374, 8.705, 3.348], [10.109, 0.787, 9.65], [6.628, 1.757, 6.456], [3.031, 2.094, 8.222], [5.994, 3.237, 10.102], [1.367, 6.482, 2.131], [2.352, 0.411, 10.219], [1.223, 1.953, 6.271], [2.509, 6.425, 5.149], [8.795, 0.581, 2.013], [2.265, 5.433, 10.056], [8.973, 5.525, 1.201], [8.472, 3.163, 2.517], [8.572, 7.727, 10.332], [9.069, 3.219, 10.315], [6.961, 5.68, 9.929], [10.084, 6.584, 7.979], [0.678, 3.085, 8.638], [6.306, 9.724, 4.959], [4.47, 4.765, 5.401], [4.664, 5.12, 8.928], [0.603, 8.184, 5.923], [4.74, 0.983, 9.926], [4.994, 4.128, 2.955], [3.493, 9.904, 7.9], [9.704, 5.068, 3.96], [6.938, 5.391, 4.385], [2.113, 4.057, 4.212], [4.274, 6.32, 0.994], [3.481, 2.118, 2.244], [6.829, 4.053, 7.782], [4.288, 7.898, 6.365], [2.304, 4.288, 6.862], [5.079, 1.725, 4.33], [7.327, 0.854, 9.977], [5.884, 8.739, 8.376], [0.84, 8.696, 9.451], [8.651, 2.081, 7.962]], "Si": [[4.401, 8.48, 7.895], [7.754, 1.692, 2.564], [9.632, 7.575, 6.793], [3.659, 7.627, 4.896], [4.929, 2.445, 2.861], [5.35, 5.256, 4.118], [0.855, 10.055, 10.218], [7.693, 2.933, 6.945], [1.795, 2.868, 7.486], [5.036, 7.412, 2.022], [6.089, 1.681, 0.165], [2.834, 4.815, 5.435], [10.005, 10.117, 2.796], [9.687, 2.299, 9.153], [3.701, 6.115, 9.766], [9.397, 3.933, 1.404], [8.483, 5.17, 5.079], [3.444, 0.775, 9.031], [6.149, 4.519, 9.162], [6.386, 0.985, 5.047], [7.7, 6.575, 0.743]], "Y": [[2.461, 4.665, 1.952], [2.855, 10.327, 2.384], [0.104, 2.906, 4.346], [1.47, 10.127, 5.729], [0.423, 6.976, 3.964], [0.37, 6.716, 10.028], [7.316, 7.99, 4.14], [7.825, 9.366, 9.008]]}}, "structure_relaxed_by_dft": {"cubic_cell_side_angstrom": 10.334, "positions_angstrom": {"N": [[0.669, 0.6, 3.816], [4.726, 6.836, 3.727], [6.72, 7.203, 1.962], [8.672, 3.692, 5.806], [8.68, 6.8, 5.541], [6.183, 1.733, 1.914]], "O": [[3.545, 7.482, 8.901], [4.355, 8.826, 1.872], [0.579, 3.674, 1.869], [2.869, 8.928, 4.353], [8.818, 8.959, 7.237], [0.715, 9.742, 1.48], [7.736, 1.437, 4.149], [9.366, 8.677, 3.313], [10.14, 0.846, 9.693], [6.7, 1.75, 6.483], [3.044, 2.065, 8.202], [5.958, 3.254, 10.134], [1.41, 6.56, 2.173], [2.364, 0.383, 10.214], [1.206, 1.964, 6.278], [2.489, 6.421, 5.196], [8.786, 0.55, 2.003], [2.261, 5.449, 10.05], [8.992, 5.547, 1.219], [8.487, 3.138, 2.477], [8.584, 7.728, 0.01], [9.1, 3.295, 10.295], [6.968, 5.686, 9.946], [10.035, 6.586, 7.936], [0.723, 3.11, 8.651], [6.33, 9.752, 4.982], [4.47, 4.76, 5.419], [4.68, 5.14, 8.9], [0.563, 8.21, 5.932], [4.755, 0.961, 9.93], [4.95, 4.094, 2.967], [3.519, 9.891, 7.91], [9.663, 5.057, 3.921], [6.917, 5.341, 4.372], [2.091, 4.085, 4.234], [4.278, 6.312, 0.967], [3.491, 2.004, 2.311], [6.861, 4.054, 7.809], [4.3, 7.904, 6.347], [2.323, 4.279, 6.888], [5.137, 1.764, 4.383], [7.333, 0.888, 9.966], [5.864, 8.664, 8.402], [0.794, 8.75, 9.369], [8.714, 2.103, 7.963]], "Si": [[4.39, 8.455, 7.892], [7.761, 1.675, 2.549], [9.579, 7.61, 6.779], [3.641, 7.598, 4.895], [4.926, 2.407, 2.896], [5.337, 5.225, 4.118], [0.854, 10.068, 10.2], [7.734, 2.949, 6.97], [1.81, 2.857, 7.487], [5.04, 7.382, 2.017], [6.094, 1.687, 0.173], [2.838, 4.815, 5.46], [9.996, 10.085, 2.769], [9.727, 2.337, 9.168], [3.698, 6.11, 9.743], [9.405, 3.964, 1.41], [8.469, 5.174, 5.061], [3.463, 0.755, 9.037], [6.157, 4.527, 9.176], [6.444, 1.008, 5.067], [7.712, 6.577, 0.754]], "Y": [[2.446, 4.782, 1.951], [2.843, 10.243, 2.374], [0.107, 2.919, 4.352], [1.434, 10.122, 5.717], [0.399, 6.964, 3.998], [0.337, 6.747, 9.927], [7.331, 8.028, 4.149], [7.776, 9.345, 9.016]]}}, "run_times": ["a learned potential's quench at 7 K/ps in LAMMPS, 4 melts to a run, 4 runs (400 atoms): 2,921 to 4,827 s each on 4 vCPUs (AMD EPYC, Intel Xeon).", "a learned potential's quench of 6 small cells in LAMMPS (80 atoms): 271 s on 4 vCPUs (AMD EPYC).", "r²SCAN relaxation, 6 runs (80 atoms): 25 to 80 s each on 16 vCPUs (AMD EPYC).", "r²SCAN single point, 6 runs (80 atoms): 7 to 16 s each on 16 vCPUs (AMD EPYC, Intel Xeon).", "HSE06 single point, 6 runs (80 atoms): 13 to 27 s each on 16 vCPUs (AMD EPYC, Intel Xeon)."]}